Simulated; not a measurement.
{"formula": "K6AtCl5", "space_group": "C2/m", "property": "orbital make-up of the electronic states", "method": {"name": "r²SCAN+rVV10, with Löwdin's projections of the states", "program": "our DFT code", "known_error": "In our tests on 61 crystals, our DFT code and VASP agreed within 0.05 eV on a centre and 1 point on a share nine times in ten, but another choice of orbitals often changes a share by 10 to 60% of itself, and typically moves a centre by 0.1 eV, or by 0.3 for an early metal's d and 0.7 for a metal's p."}, "notes": ["Our DFT code projects the states on free atoms' orbitals, made orthogonal by Löwdin's method, and our own script averages over energy, so counts and shares are approximate.", "A shell's centre is the mean energy of the middle 80% of its filled states, over all its element's atoms, and its marks are the means around their 10% and 90% points. Its count includes its share of the bonds, so a formally empty shell has one too.", "Energies are from the valence-band top, and states are counted down to −17 eV. A shell may have gaps between its marks, so its centre is a mean and needn't be a level. Weight in a distant band can pull a mark far out, and the centre too.", "The shares of the highest filled and the lowest empty state are means over any states that are degenerate with them. Those within 0.3 eV can differ, since a flatter band nearby can outweigh that state.", "These states are calculated without spin–orbit coupling, which would split At 6p.", "The remaining notes are on the crystal's structure and ground state.", "Nearly all the compounds of At from which the hull is built are copies of like elements' compounds, so a missing competing phase is likelier than usual.", "Spin–orbit coupling, left out unless a result names it, is strong in At. In our r²SCAN tests it raised four astatides' formation energies by 0.2 eV per At atom, lowered KAtF₄'s by as much, and narrowed the astatides' gaps by up to 0.9 eV.", "The gap in r²SCAN+rVV10 is typically 20 to 30% too narrow, by our tests.", "With spin–orbit coupling a gap in r²SCAN+rVV10 is usually too narrow, so it needn't be nearer the real one than the gap without."], "caution": "Some of these results are doubtful; see the notes after them.", "values": {"filled_shells": {"K 3p": {"electrons_per_atom": 6.0, "centre_eV": -11.93, "lower_mark_eV": -12.1, "upper_mark_eV": -11.8}, "At 6p": {"electrons_per_atom": 5.7, "centre_eV": -0.14, "lower_mark_eV": -0.7, "upper_mark_eV": -0.1}, "Cl 3p": {"electrons_per_atom": 5.8, "centre_eV": -1.42, "lower_mark_eV": -1.8, "upper_mark_eV": -1.2}}, "shares_within_0.3_eV_of_the_valence_band_top_percent": {"At 6p": 87, "Cl 3p": 9, "the rest": 4}, "shares_within_0.3_eV_of_the_conduction_band_bottom_percent": {"Cl 3p": 1, "At 6p": 1, "the rest": 98}, "shares_of_the_highest_filled_state_percent": {"At 6p": 84, "Cl 3p": 13, "the rest": 2}, "shares_of_the_lowest_empty_state_percent": {"the rest": 100}}, "structure": {"cell": {"a": 7.865, "b": 13.596, "c": 7.845, "beta": 109.67}, "sites": [["K", "4i", 0.2683, 0, 0.7374], ["K", "8j", 0.2336, 0.321, 0.74], ["At", "2a", 0, 0, 0], ["Cl", "2d", 0, 0.5, 0.5], ["Cl", "4g", 0, 0.333, 0], ["Cl", "4h", 0, 0.1613, 0.5]], "relaxed_in": "r²SCAN+rVV10", "starting_structure": "a guess, made by putting other elements into another crystal's structure, with its cell estimated from like compounds, by learned potentials and a fit to DFT's volumes"}, "ground_state": {"method": "r²SCAN+rVV10", "program": "our DFT code", "energy_above_hull_meV_per_atom": 26, "magnetic_order": "none"}, "notes_on_the_results": {"notes": ["The highest energy at which K 3p holds most of the states is −11.58 eV, and the next band begins 9.60 eV above that.", "The rest of the states lies in shells that aren't named, such as most elements' outer s, or in no orbital, as between the atoms. At the conduction-band bottom it is so large that the named shells are a poor description. Most metals' empty p shells aren't projected on, so their neighbours' counts and shares take in part of that weight."]}, "run_times": {"this_property": ["Our DFT code, r²SCAN+rVV10 single point with density of states (12 atoms, 4×4×4 k-mesh, 648-point k-mesh for the density of states): 42 s on 16 vCPUs (Intel Xeon)."]}}